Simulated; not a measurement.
{"series": "Selective deposition: AlMe₃ [trimethylaluminium] on a layer of each inhibitor on amorphous SiO₂ with 4.1 OH per nm²", "what_changes": "the inhibitor", "about": "These values are gathered from the members' own records, and the series may have further members that aren't given here. A pair of members is compared in the methods that have both. The methods disagree on it if two put it in opposite orders, each by more than any stated margin, and it's otherwise too close to tell if one is within that margin. Signs are counted likewise. A percentage is null where the mean size is within the margin. Agreement between methods doesn't show that they're right.", "quantities": [{"quantity": "the whole precursor's adsorption energy on the full layer, in eV", "methods_and_checks": ["Plane-wave PAW DFT on slabs in the DFT code. Learned potentials proposed the structures, r²SCAN+rVV10 converged them, and any other method is a single point on those. Energies have no zero-point terms. Each member has the fastest of its searched reactions, by transition-state theory at 250 °C and 10 Pa, so the sort can change along the series. A product can fall back until its by-product leaves, or until a further step uses it up, which is assumed to take a second. An H atom that splits off an arriving molecule on a metal is assumed not to return. The layer is one packing in a small periodic cell, on an ideal slab, and a missing molecule repeats in every cell. A real layer has a range of gaps, and boundaries and dirt, and can spread aside to make room. A co-reactant can also change it, as by hydrolysing a silane's remaining ligands. So these numbers don't say whether a real film grows. No barrier in a layer has been checked against a measurement. Forty cases on layers were searched again, from another seed and with twice the effort. In r²SCAN+rVV10, 76 bound states moved by 0.06 eV on average (5% of the binding), and three were lower by 0.2 to 0.9 eV. 126 reactions' tops moved by 0.15 eV (13% of their mean distance from the gas's level): 12 were lower by 0.2 to 1.3 eV, and 14 higher by 0.2 to 1.0. So the fastest rate at 250 °C moved over a hundredfold on 17 of 75 faces. Both searches share their potentials and their rules for sites, and can miss the same path. These are calculated steps on ideal slabs, and no forecast of whether or where a film grows, even where the methods agree. A rule that we built on such steps called 22 of 50 published cases of selective deposition rightly (44%), where always saying “no selectivity” gets 25."], "members": [{"member": "AcOH [acetic acid]", "r²SCAN+rVV10": -1.25, "rev-vdW-DF2": -1.06, "optB88-vdW": -1.25, "HSE06-D3(BJ)": -1.18, "ωB97M-V": -1.23}, {"member": "SiMe₂(NMe₂)₂ [bis(dimethylamino)dimethylsilane]", "r²SCAN+rVV10": -1.29, "rev-vdW-DF2": -1.12, "optB88-vdW": -1.26, "HSE06-D3(BJ)": -1.21, "ωB97M-V": -1.3}, {"member": "SiMe₃(NMe₂) [(dimethylamino)trimethylsilane]", "r²SCAN+rVV10": -0.56, "rev-vdW-DF2": -0.47, "optB88-vdW": -0.68, "HSE06-D3(BJ)": -0.61, "ωB97M-V": -0.62}], "agreement": {"margin": 0.1, "all methods": {"on_each_member's_sign": {"agree": 3, "disagree": 0}, "on_each_pair's_order": {"agree": 2, "disagree": 0, "too_close_to_tell": 1}}, "rev-vdW-DF2 against r²SCAN+rVV10": {"on_each_member's_sign": {"agree": 3, "disagree": 0}, "on_each_pair's_order": {"agree": 2, "disagree": 0, "too_close_to_tell": 1}, "mean_difference": 0.15, "mean_absolute_difference_as_percent_of_the_mean_size": 14.5, "mean_absolute_difference_in_changes_between_members_as_percent_of_their_mean_size": 13.7}, "optB88-vdW against r²SCAN+rVV10": {"on_each_member's_sign": {"agree": 3, "disagree": 0}, "on_each_pair's_order": {"agree": 2, "disagree": 0, "too_close_to_tell": 1}, "mean_difference": -0.03, "mean_absolute_difference_as_percent_of_the_mean_size": 4.8, "mean_absolute_difference_in_changes_between_members_as_percent_of_their_mean_size": 20.5}, "HSE06-D3(BJ) against r²SCAN+rVV10": {"on_each_member's_sign": {"agree": 3, "disagree": 0}, "on_each_pair's_order": {"agree": 2, "disagree": 0, "too_close_to_tell": 1}, "mean_difference": 0.0333, "mean_absolute_difference_as_percent_of_the_mean_size": 6.5, "mean_absolute_difference_in_changes_between_members_as_percent_of_their_mean_size": 17.8}, "ωB97M-V against r²SCAN+rVV10": {"on_each_member's_sign": {"agree": 3, "disagree": 0}, "on_each_pair's_order": {"agree": 2, "disagree": 0, "too_close_to_tell": 1}, "mean_difference": -0.0167, "mean_absolute_difference_as_percent_of_the_mean_size": 2.9, "mean_absolute_difference_in_changes_between_members_as_percent_of_their_mean_size": 11.0}}}, {"quantity": "the energy of the fastest reaction's top on the full layer, from the reactants, in eV", "methods_and_checks": ["Plane-wave PAW DFT on slabs in the DFT code. Learned potentials proposed the structures, r²SCAN+rVV10 converged them, and any other method is a single point on those. Energies have no zero-point terms. Each member has the fastest of its searched reactions, by transition-state theory at 250 °C and 10 Pa, so the sort can change along the series. A product can fall back until its by-product leaves, or until a further step uses it up, which is assumed to take a second. An H atom that splits off an arriving molecule on a metal is assumed not to return. The layer is one packing in a small periodic cell, on an ideal slab, and a missing molecule repeats in every cell. A real layer has a range of gaps, and boundaries and dirt, and can spread aside to make room. A co-reactant can also change it, as by hydrolysing a silane's remaining ligands. So these numbers don't say whether a real film grows. No barrier in a layer has been checked against a measurement. Forty cases on layers were searched again, from another seed and with twice the effort. In r²SCAN+rVV10, 76 bound states moved by 0.06 eV on average (5% of the binding), and three were lower by 0.2 to 0.9 eV. 126 reactions' tops moved by 0.15 eV (13% of their mean distance from the gas's level): 12 were lower by 0.2 to 1.3 eV, and 14 higher by 0.2 to 1.0. So the fastest rate at 250 °C moved over a hundredfold on 17 of 75 faces. Both searches share their potentials and their rules for sites, and can miss the same path. These are calculated steps on ideal slabs, and no forecast of whether or where a film grows, even where the methods agree. A rule that we built on such steps called 22 of 50 published cases of selective deposition rightly (44%), where always saying “no selectivity” gets 25."], "members": [{"member": "AcOH [acetic acid]", "note": "O–H* + AlMe₃ → O–AlMe₂* + CH₄.", "r²SCAN+rVV10": -0.21, "rev-vdW-DF2": -0.03, "optB88-vdW": -0.22, "HSE06-D3(BJ)": -0.05, "ωB97M-V": -0.05}, {"member": "SiMe₂(NMe₂)₂ [bis(dimethylamino)dimethylsilane]", "note": "O–H* + AlMe₃ → O–AlMe₂* + CH₄.", "r²SCAN+rVV10": 0.0, "rev-vdW-DF2": 0.2, "optB88-vdW": -0.05, "HSE06-D3(BJ)": 0.09, "ωB97M-V": 0.02}, {"member": "SiMe₃(NMe₂) [(dimethylamino)trimethylsilane]", "note": "O–H* + AlMe₃ → O–AlMe₂* + CH₄.", "r²SCAN+rVV10": 0.43, "rev-vdW-DF2": 0.71, "optB88-vdW": 0.49, "HSE06-D3(BJ)": 0.59, "ωB97M-V": 0.43}], "agreement": {"margin": 0.1, "all methods": {"on_each_member's_sign": {"agree": 1, "disagree": 0, "too_close_to_tell": 2}, "on_each_pair's_order": {"agree": 2, "disagree": 0, "too_close_to_tell": 1}}, "rev-vdW-DF2 against r²SCAN+rVV10": {"on_each_member's_sign": {"agree": 1, "disagree": 0, "too_close_to_tell": 2}, "on_each_pair's_order": {"agree": 3, "disagree": 0}, "mean_difference": 0.22, "mean_absolute_difference_as_percent_of_the_mean_size": 103.1, "mean_absolute_difference_in_changes_between_members_as_percent_of_their_mean_size": 15.6}, "optB88-vdW against r²SCAN+rVV10": {"on_each_member's_sign": {"agree": 2, "disagree": 0, "too_close_to_tell": 1}, "on_each_pair's_order": {"agree": 3, "disagree": 0}, "mean_difference": 0.0, "mean_absolute_difference_as_percent_of_the_mean_size": 18.8, "mean_absolute_difference_in_changes_between_members_as_percent_of_their_mean_size": 17.2}, "HSE06-D3(BJ) against r²SCAN+rVV10": {"on_each_member's_sign": {"agree": 1, "disagree": 0, "too_close_to_tell": 2}, "on_each_pair's_order": {"agree": 3, "disagree": 0}, "mean_difference": 0.137, "mean_absolute_difference_as_percent_of_the_mean_size": 64.1, "mean_absolute_difference_in_changes_between_members_as_percent_of_their_mean_size": 10.9}, "ωB97M-V against r²SCAN+rVV10": {"on_each_member's_sign": {"agree": 1, "disagree": 0, "too_close_to_tell": 2}, "on_each_pair's_order": {"agree": 2, "disagree": 0, "too_close_to_tell": 1}, "mean_difference": 0.06, "mean_absolute_difference_as_percent_of_the_mean_size": 28.1, "mean_absolute_difference_in_changes_between_members_as_percent_of_their_mean_size": 25.0}}}, {"quantity": "the whole precursor's adsorption energy on the layer with one molecule missing, in eV", "methods_and_checks": ["Plane-wave PAW DFT on slabs in the DFT code. Learned potentials proposed the structures, r²SCAN+rVV10 converged them, and any other method is a single point on those. Energies have no zero-point terms. Each member has the fastest of its searched reactions, by transition-state theory at 250 °C and 10 Pa, so the sort can change along the series. A product can fall back until its by-product leaves, or until a further step uses it up, which is assumed to take a second. An H atom that splits off an arriving molecule on a metal is assumed not to return. The layer is one packing in a small periodic cell, on an ideal slab, and a missing molecule repeats in every cell. A real layer has a range of gaps, and boundaries and dirt, and can spread aside to make room. A co-reactant can also change it, as by hydrolysing a silane's remaining ligands. So these numbers don't say whether a real film grows. No barrier in a layer has been checked against a measurement. Forty cases on layers were searched again, from another seed and with twice the effort. In r²SCAN+rVV10, 76 bound states moved by 0.06 eV on average (5% of the binding), and three were lower by 0.2 to 0.9 eV. 126 reactions' tops moved by 0.15 eV (13% of their mean distance from the gas's level): 12 were lower by 0.2 to 1.3 eV, and 14 higher by 0.2 to 1.0. So the fastest rate at 250 °C moved over a hundredfold on 17 of 75 faces. Both searches share their potentials and their rules for sites, and can miss the same path. These are calculated steps on ideal slabs, and no forecast of whether or where a film grows, even where the methods agree. A rule that we built on such steps called 22 of 50 published cases of selective deposition rightly (44%), where always saying “no selectivity” gets 25."], "members": [{"member": "AcOH [acetic acid]", "r²SCAN+rVV10": -1.13, "rev-vdW-DF2": -0.96, "optB88-vdW": -1.13, "HSE06-D3(BJ)": -1.06, "ωB97M-V": -1.11}, {"member": "SiMe₂(NMe₂)₂ [bis(dimethylamino)dimethylsilane]", "r²SCAN+rVV10": -1.19, "rev-vdW-DF2": -1.01, "optB88-vdW": -1.17, "HSE06-D3(BJ)": -1.16, "ωB97M-V": -1.17}, {"member": "SiMe₃(NMe₂) [(dimethylamino)trimethylsilane]", "r²SCAN+rVV10": -0.96, "rev-vdW-DF2": -0.78, "optB88-vdW": -0.99, "HSE06-D3(BJ)": -0.95, "ωB97M-V": -0.97}], "agreement": {"margin": 0.1, "all methods": {"on_each_member's_sign": {"agree": 3, "disagree": 0}, "on_each_pair's_order": {"agree": 2, "disagree": 0, "too_close_to_tell": 1}}, "rev-vdW-DF2 against r²SCAN+rVV10": {"on_each_member's_sign": {"agree": 3, "disagree": 0}, "on_each_pair's_order": {"agree": 2, "disagree": 0, "too_close_to_tell": 1}, "mean_difference": 0.177, "mean_absolute_difference_as_percent_of_the_mean_size": 16.2, "mean_absolute_difference_in_changes_between_members_as_percent_of_their_mean_size": 4.3}, "optB88-vdW against r²SCAN+rVV10": {"on_each_member's_sign": {"agree": 3, "disagree": 0}, "on_each_pair's_order": {"agree": 2, "disagree": 0, "too_close_to_tell": 1}, "mean_difference": -0.00333, "mean_absolute_difference_as_percent_of_the_mean_size": 1.5, "mean_absolute_difference_in_changes_between_members_as_percent_of_their_mean_size": 21.7}, "HSE06-D3(BJ) against r²SCAN+rVV10": {"on_each_member's_sign": {"agree": 3, "disagree": 0}, "on_each_pair's_order": {"agree": 2, "disagree": 0, "too_close_to_tell": 1}, "mean_difference": 0.0367, "mean_absolute_difference_as_percent_of_the_mean_size": 3.4, "mean_absolute_difference_in_changes_between_members_as_percent_of_their_mean_size": 26.1}, "ωB97M-V against r²SCAN+rVV10": {"on_each_member's_sign": {"agree": 3, "disagree": 0}, "on_each_pair's_order": {"agree": 2, "disagree": 0, "too_close_to_tell": 1}, "mean_difference": 0.01, "mean_absolute_difference_as_percent_of_the_mean_size": 1.5, "mean_absolute_difference_in_changes_between_members_as_percent_of_their_mean_size": 13.0}}}, {"quantity": "the energy of the fastest reaction's top on the layer with one molecule missing, from the reactants, in eV", "methods_and_checks": ["Plane-wave PAW DFT on slabs in the DFT code. Learned potentials proposed the structures, r²SCAN+rVV10 converged them, and any other method is a single point on those. Energies have no zero-point terms. Each member has the fastest of its searched reactions, by transition-state theory at 250 °C and 10 Pa, so the sort can change along the series. A product can fall back until its by-product leaves, or until a further step uses it up, which is assumed to take a second. An H atom that splits off an arriving molecule on a metal is assumed not to return. The layer is one packing in a small periodic cell, on an ideal slab, and a missing molecule repeats in every cell. A real layer has a range of gaps, and boundaries and dirt, and can spread aside to make room. A co-reactant can also change it, as by hydrolysing a silane's remaining ligands. So these numbers don't say whether a real film grows. No barrier in a layer has been checked against a measurement. Forty cases on layers were searched again, from another seed and with twice the effort. In r²SCAN+rVV10, 76 bound states moved by 0.06 eV on average (5% of the binding), and three were lower by 0.2 to 0.9 eV. 126 reactions' tops moved by 0.15 eV (13% of their mean distance from the gas's level): 12 were lower by 0.2 to 1.3 eV, and 14 higher by 0.2 to 1.0. So the fastest rate at 250 °C moved over a hundredfold on 17 of 75 faces. Both searches share their potentials and their rules for sites, and can miss the same path. These are calculated steps on ideal slabs, and no forecast of whether or where a film grows, even where the methods agree. A rule that we built on such steps called 22 of 50 published cases of selective deposition rightly (44%), where always saying “no selectivity” gets 25."], "members": [{"member": "AcOH [acetic acid]", "note": "O–H* + AlMe₃ → O–AlMe₂* + CH₄.", "r²SCAN+rVV10": -0.45, "rev-vdW-DF2": -0.35, "optB88-vdW": -0.52, "HSE06-D3(BJ)": -0.46, "ωB97M-V": -0.32}, {"member": "SiMe₂(NMe₂)₂ [bis(dimethylamino)dimethylsilane]", "note": "O–H* + AlMe₃ → O–AlMe₂* + CH₄.", "r²SCAN+rVV10": -0.41, "rev-vdW-DF2": -0.27, "optB88-vdW": -0.49, "HSE06-D3(BJ)": -0.42, "ωB97M-V": -0.3}, {"member": "SiMe₃(NMe₂) [(dimethylamino)trimethylsilane]", "note": "O–H* + AlMe₃ → O–AlMe₂* + CH₄.", "r²SCAN+rVV10": -0.33, "rev-vdW-DF2": -0.11, "optB88-vdW": -0.33, "HSE06-D3(BJ)": -0.22, "ωB97M-V": -0.26}], "agreement": {"margin": 0.1, "all methods": {"on_each_member's_sign": {"agree": 3, "disagree": 0}, "on_each_pair's_order": {"agree": 0, "disagree": 0, "too_close_to_tell": 3}}, "rev-vdW-DF2 against r²SCAN+rVV10": {"on_each_member's_sign": {"agree": 3, "disagree": 0}, "on_each_pair's_order": {"agree": 1, "disagree": 0, "too_close_to_tell": 2}, "mean_difference": 0.153, "mean_absolute_difference_as_percent_of_the_mean_size": 38.7, "mean_absolute_difference_in_changes_between_members_as_percent_of_their_mean_size": null}, "optB88-vdW against r²SCAN+rVV10": {"on_each_member's_sign": {"agree": 3, "disagree": 0}, "on_each_pair's_order": {"agree": 1, "disagree": 0, "too_close_to_tell": 2}, "mean_difference": -0.05, "mean_absolute_difference_as_percent_of_the_mean_size": 12.6, "mean_absolute_difference_in_changes_between_members_as_percent_of_their_mean_size": null}, "HSE06-D3(BJ) against r²SCAN+rVV10": {"on_each_member's_sign": {"agree": 3, "disagree": 0}, "on_each_pair's_order": {"agree": 1, "disagree": 0, "too_close_to_tell": 2}, "mean_difference": 0.03, "mean_absolute_difference_as_percent_of_the_mean_size": 10.9, "mean_absolute_difference_in_changes_between_members_as_percent_of_their_mean_size": null}, "ωB97M-V against r²SCAN+rVV10": {"on_each_member's_sign": {"agree": 3, "disagree": 0}, "on_each_pair's_order": {"agree": 0, "disagree": 0, "too_close_to_tell": 3}, "mean_difference": 0.103, "mean_absolute_difference_as_percent_of_the_mean_size": 26.1, "mean_absolute_difference_in_changes_between_members_as_percent_of_their_mean_size": null}}}]}